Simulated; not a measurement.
{"reaction": "SiH2Cl2 + CH3SH → SiHCl2SCH3 + H2", "what": "Protolysis in the gas: the CH3S of CH3SH takes the place of H on Si, and that leaves with its H.", "about": "One reaction of two uncharged molecules in the gas. The first is a precursor for atomic layer or chemical vapour deposition, a fragment of one or the product of its earlier exchanges, and the other a co-reactant, etchant, by-product or radical that it may meet. Such reactions run where doses overlap, and are only analogues of those on a surface. The reaction was listed by rule, so the same pair may react faster in another way, and its molecules may never have been made. Each is taken as a monomer, though some, such as BH3 and many of Al's, dimerise. Formulas show which atoms are joined, and no multiple bonds.", "method": {"program": "PySCF 2.15.1, in Gaussian basis sets with density fitting. Elements beyond Kr have scalar-relativistic core potentials, and lighter ones no relativity.", "search": "The learned potential OrbMol-v2 searched each molecule's shapes, conformers and spins. It sought the path from random guesses with the bonds half made, and by drawing the free molecules together, and followed each saddle down on both sides. Isomers of one complex are taken to interconvert freely.", "structures": "The lowest few forms of each molecule and the lowest path's saddles were relaxed in ωB97X-D3(BJ), in def2-TZVP with def2-SVP on C and H. So were that path's intermediates, and the reactants' complex and the deepest one where the potential binds them by over 34 kJ/mol, in one whole spin. That functional also gave the harmonic vibrations (by finite differences), the dipoles, the Mayer bond orders and the Hirshfeld charges, whose free atoms are spherical, spin-restricted Hartree–Fock ones.", "energies": "Single points on those structures in def2-TZVPD, with no counterpoise correction. ωB97M-V is the main method, and each molecule has the spin that is lowest in it. Open shells are unrestricted, and so is a singlet saddle, pair's complex or molecule with a partly filled d shell, where ωB97X-D3(BJ) finds that lower. Those states were tested for stability only in that functional, from which the others start. The d⁰ molecules of Cr, Ru and Os were tested too, unless a doubt says otherwise, but are taken as open shells only where all four functionals prefer that by 8 kJ/mol or more, since exact exchange favours it. Other singlet molecules are restricted and untested. r²SCAN has no exact exchange, and usually puts barriers too low. Spin–orbit coupling is left out, but for the levels of free O, OH and halogen atoms, which are from separate first-order PBE0 runs in our DFT code.", "CCSD(T)": "On restricted Hartree–Fock orbitals with a frozen core, in def2-TZVPP, plus MP2's change on going to def2-QZVPP. It isn't extrapolated to a complete basis. Transition metals' outer s and p shells, and the d shells of Ga to Br and In to I, are correlated in these valence bases with no counterpoise correction, which overbinds their saddles and complexes (by up to 26 kJ/mol, or 39%, in a few tests in MP2).", "thermal_terms": "Ideal gases at 1 bar, of rigid rotors with unscaled harmonic vibrations, each in one conformer. The entropy of modes under about 100 cm⁻¹ is damped by Grimme's formula. All the methods share these terms.", "rates": "Transition-state theory from the free reactants over each saddle, with Eckart's tunnelling. That is in series with their meeting, as hard spheres 5 Å across, and with the products' parting, by detailed balance with such a meeting (or for a single product, with its falling apart at kT/h). They're forward rates, in the limit of high pressure, with any complex in a steady state. An error of 10 kJ/mol changes one eightfold at 300 °C. The shared entropies' error can be tenfold too, and isn't in the spread."}, "known_errors": ["Against measurements on small molecules, ωB97M-V missed three of our five marks. Its reaction enthalpies are off by 7 kJ/mol on average (8%) in 27 cases with no transition metal, which passed, and by 20 (24%) in 14 with one, which missed. Its 16 rates of abstraction are off threefold on average, which passed. Its 12 other rates are off twentyfold, and their changes between like cases by 106%, which missed. The worst are its only two of transition metals: Ti(NMe2)4 with NH3 is ten million times too slow, for no known reason, and Fe(CO)4 with H2, which changes spin, 20,000 times too fast. Its 20 activation energies are off by 7 kJ/mol (42%), which missed. In that order CCSD(T), which lacks that Ti case, is off by 6%, 16%, elevenfold, eightfold and 21%. Four more cases have no calculated rate. Nearly all the rates are of silanes and germanes, and none is of Mo, W, Ru, Rh or Ir, nor of an exchange between centres, a silylation, an addition to an oxo or a transfer of O.", "In 47 random cases with a rate, most of them small, a separate search from other random starts gave one over ten times higher in 1 (2%), by 300,000 times, and over ten times lower in 2.", "DFT refines only the potential's lowest saddle for a stage, unless that fails. "], "molecules": {"SiH2Cl2": {"spin": "singlet", "reacting_bonds": ["Si–H 1.47 Å, order 0.94"], "charges_e": ["Si +0.35"], "dipole_D": 1.23, "symmetry_number": 2}, "CH3SH": {"spin": "singlet", "reacting_bonds": ["H–S 1.34 Å, order 0.98"], "dipole_D": 1.59, "symmetry_number": 1}, "SiHCl2SCH3": {"spin": "singlet", "reacting_bonds": ["Si–S 2.09 Å, order 1.24"], "charges_e": ["Si +0.31"], "dipole_D": 1.24, "symmetry_number": 1}, "H2": {"spin": "singlet", "reacting_bonds": ["H–H 0.76 Å, order 1.00"], "dipole_D": 0.0, "symmetry_number": 2}}, "reaction_enthalpy_at_298_K_kJ_mol": {"ωB97M-V": -52.9, "PW6B95-D3(BJ)": -55.6, "PBE0-D3(BJ)": -56.3, "r²SCAN-D4": -59.9, "CCSD(T)": -51.9, "range": "8.0 kJ/mol, 14% of their mean size", "signs": "agree"}, "of_which_zero_point_kJ_mol": -12.1, "reaction_entropy_at_298_K_J_mol_K": -43.1, "ωB97M-V_reaction_free_energy_at_1_bar_kJ_mol": {"100 °C": -36.6, "200 °C": -32.2, "300 °C": -28.2, "400 °C": -24.4}, "paths": [{"whole_spin": "singlet", "tries": 192, "path": "The lowest found. A lower one may exist.", "stages": [{"saddle_between": "the reactants' complex and the products' complex, by descents in DFT", "imaginary_mode_cm-1": "1333i", "enthalpy_over_the_free_reactants_at_298_K_kJ_mol": {"ωB97M-V": 175.9, "PW6B95-D3(BJ)": 164.8, "PBE0-D3(BJ)": 149.9, "r²SCAN-D4": 148.4, "CCSD(T)": 184.0, "range": "35.6 kJ/mol, 22% of their mean size", "signs": "agree"}, "of_which_zero_point_kJ_mol": -3.6, "entropy_at_298_K_J_mol_K": -160.1, "parting": ["Si–H 1.67 Å, order 0.60", "H–S 1.51 Å, order 0.58"], "forming": ["Si–S 2.29 Å, order 0.81", "H–H 1.18 Å, order 0.26"], "other_bonds_between_the_two": ["Si–H 1.98 Å, order 0.13"], "charge_on_the_first_reactants_atoms_e": -0.23, "structure_Å": "Cl 0.00 0.00 0.00; Si -1.36 1.27 1.03; H -1.09 2.52 0.30; H -2.33 2.11 2.10; Cl -3.03 0.08 0.70; C -0.90 -0.32 3.61; H -0.51 -1.17 3.03; H -0.62 -0.43 4.66; H -2.00 -0.28 3.51; S -0.15 1.20 2.97; H -1.45 1.97 2.88"}]}], "rates": {"°C": [100, 200, 300, 400], "log10_rate_constant_cm3_per_molecule_and_s": {"ωB97M-V": [-38.8, -33.8, -30.4, -28.0], "PW6B95-D3(BJ)": [-37.3, -32.6, -29.4, -27.1], "PBE0-D3(BJ)": [-35.2, -30.9, -28.0, -26.0], "r²SCAN-D4": [-35.0, -30.8, -27.9, -25.8], "CCSD(T)": [-40.0, -34.7, -31.1, -28.6], "range": [5.0, 3.9, 3.2, 2.8]}, "ωB97M-V_log10_chance_per_collision": [-29.4, -24.4, -21.1, -18.7], "ωB97M-V_limited_at_300_°C_by": "a saddle", "ωB97M-V_tunnelling_factor_at_the_highest_saddle": [4.2, 2.2, 1.7, 1.4]}, "run_times": ["search over shapes, conformers and spins, with the learned potential OrbMol-v2, 4 runs (2 to 9 atoms): 12 to 18 s each on 4 vCPUs (AMD EPYC, Intel Xeon).", "ωB97X-D3(BJ) relaxations and vibrations, and single points in four functionals, in PySCF, 3 runs (2 to 6 atoms): 8 to 66 s each on 4 vCPUs (AMD EPYC).", "ωB97X-D3(BJ) relaxations and vibrations, and single points in four functionals, in PySCF (9 atoms): 194 s on 8 vCPUs (AMD EPYC).", "search for a reaction's path, with the learned potential OrbMol-v2, 2 runs (11 atoms): 185 to 330 s each on 16 vCPUs (AMD EPYC).", "ωB97X-D3(BJ) saddle search and vibrations, and single points in four functionals, in PySCF (11 atoms): 504 s on 8 vCPUs (AMD EPYC).", "CCSD(T) in a triple-zeta basis, and MP2 in that and a quadruple-zeta one, in PySCF, 2 runs (9 to 11 atoms): 227 to 919 s each on 8 vCPUs (AMD EPYC).", "CCSD(T) in a triple-zeta basis, and MP2 in that and a quadruple-zeta one, in PySCF, 3 runs (2 to 6 atoms): 4 to 63 s each on 4 vCPUs (AMD EPYC)."]}